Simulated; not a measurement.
{"series": "Paramagnetic pairs with Ga on a site of Hf in Hf₀.₅Zr₀.₅O₂ in hafnia's polar orthorhombic form, with Hf and Zr in alternate (001) planes, at the charge -2", "what_changes": "its partner (a small v is a vacancy)", "about": "These values are gathered from the members' own records, and the series may have further members that aren't given here. A pair of members is compared in the methods that have both. The methods disagree on it if two put it in opposite orders, each by more than any stated margin, and it's otherwise too close to tell if one is within that margin. Signs are counted likewise. A percentage is null where the mean size is within the margin. Agreement between methods doesn't show that they're right.", "quantities": [{"quantity": "the principal hyperfine coupling of ¹⁷⁷Hf, for the shell and along the axis where it's largest in HSE06, in MHz", "methods_and_checks": ["These are calculated by DFT in VASP, in HSE06, a dielectric-dependent PBE0, r²SCAN and PBEsol, all at HSE06's static structure, with no spin–orbit coupling. Even in the hybrids, a small isotropic part can be off by tens of per cent or more for that reason, as each record's tests on radicals show. Each cell has one k-point. For the same spin density a coupling goes as 1/S. Against measured couplings, HSE06's median error in size was 7% for nuclei other than transition-metal guests' own, which passed our check, and 39% for those, which missed it: d³ and d⁵ ions were too small, and the d⁷ and d⁸ ions of Co, Ni and Cu too large."], "members": [{"member": "W_Hf, S = 3/2", "note": "a small coupling of Zr is rough; the PAW file's error in its metal's a is large", "HSE06": 4.78, "DD-PBE0": 4.94, "r²SCAN": 4.57, "PBEsol": 5.93}, {"member": "v_O, S = 1/2", "note": "on site 2 of O's 4 kinds (2 Hf and 1 Zr at a mean 2.11 Å in the crystal); a small coupling of Zr is rough; the PAW file's error in its metal's a is large", "HSE06": 5.41, "DD-PBE0": 7.53, "r²SCAN": 3.95}]}, {"quantity": "the principal hyperfine coupling of ¹⁷O, for the shell and along the axis where it's largest in HSE06, in MHz", "methods_and_checks": ["These are calculated by DFT in VASP, in HSE06, a dielectric-dependent PBE0, r²SCAN and PBEsol, all at HSE06's static structure, with no spin–orbit coupling. Even in the hybrids, a small isotropic part can be off by tens of per cent or more for that reason, as each record's tests on radicals show. Each cell has one k-point. For the same spin density a coupling goes as 1/S. Against measured couplings, HSE06's median error in size was 7% for nuclei other than transition-metal guests' own, which passed our check, and 39% for those, which missed it: d³ and d⁵ ions were too small, and the d⁷ and d⁸ ions of Co, Ni and Cu too large."], "members": [{"member": "W_Hf, S = 3/2", "note": "a small coupling of Zr is rough; the PAW file's error in its metal's a is large", "HSE06": -10.4, "DD-PBE0": -10.4, "r²SCAN": -10.9, "PBEsol": -9.93}, {"member": "v_O, S = 1/2", "note": "on site 2 of O's 4 kinds (2 Hf and 1 Zr at a mean 2.11 Å in the crystal); a small coupling of Zr is rough; the PAW file's error in its metal's a is large", "HSE06": -20.8, "DD-PBE0": -20.6, "r²SCAN": -22.5, "PBEsol": -18.2}], "agreement": {"margin": 1.0, "all methods": {"on_each_member's_sign": {"agree": 2, "disagree": 0}, "on_each_pair's_order": {"agree": 1, "disagree": 0}}, "DD-PBE0 against HSE06": {"on_each_member's_sign": {"agree": 2, "disagree": 0}, "on_each_pair's_order": {"agree": 1, "disagree": 0}, "mean_difference": 0.1, "mean_absolute_difference_as_percent_of_the_mean_size": 0.6, "mean_absolute_difference_in_changes_between_members_as_percent_of_their_mean_size": 1.9}, "r²SCAN against HSE06": {"on_each_member's_sign": {"agree": 2, "disagree": 0}, "on_each_pair's_order": {"agree": 1, "disagree": 0}, "mean_difference": -1.1, "mean_absolute_difference_as_percent_of_the_mean_size": 7.1, "mean_absolute_difference_in_changes_between_members_as_percent_of_their_mean_size": 11.5}, "PBEsol against HSE06": {"on_each_member's_sign": {"agree": 2, "disagree": 0}, "on_each_pair's_order": {"agree": 1, "disagree": 0}, "mean_difference": 1.54, "mean_absolute_difference_as_percent_of_the_mean_size": 9.8, "mean_absolute_difference_in_changes_between_members_as_percent_of_their_mean_size": 20.5}}}, {"quantity": "the principal hyperfine coupling of ⁹¹Zr, for the shell and along the axis where it's largest in HSE06, in MHz", "methods_and_checks": ["These are calculated by DFT in VASP, in HSE06, a dielectric-dependent PBE0, r²SCAN and PBEsol, all at HSE06's static structure, with no spin–orbit coupling. Even in the hybrids, a small isotropic part can be off by tens of per cent or more for that reason, as each record's tests on radicals show. Each cell has one k-point. For the same spin density a coupling goes as 1/S. Against measured couplings, HSE06's median error in size was 7% for nuclei other than transition-metal guests' own, which passed our check, and 39% for those, which missed it: d³ and d⁵ ions were too small, and the d⁷ and d⁸ ions of Co, Ni and Cu too large."], "members": [{"member": "W_Hf, S = 3/2", "note": "a small coupling of Zr is rough; the PAW file's error in its metal's a is large", "HSE06": -5.89, "DD-PBE0": -5.96, "r²SCAN": -5.28, "PBEsol": -6.72}, {"member": "v_O, S = 1/2", "note": "on site 2 of O's 4 kinds (2 Hf and 1 Zr at a mean 2.11 Å in the crystal); a small coupling of Zr is rough; the PAW file's error in its metal's a is large", "HSE06": 46.2, "DD-PBE0": 50.7, "r²SCAN": 37.4, "PBEsol": 40.1}], "agreement": {"margin": 1.0, "all methods": {"on_each_member's_sign": {"agree": 2, "disagree": 0}, "on_each_pair's_order": {"agree": 1, "disagree": 0}}, "DD-PBE0 against HSE06": {"on_each_member's_sign": {"agree": 2, "disagree": 0}, "on_each_pair's_order": {"agree": 1, "disagree": 0}, "mean_difference": 2.21, "mean_absolute_difference_as_percent_of_the_mean_size": 8.8, "mean_absolute_difference_in_changes_between_members_as_percent_of_their_mean_size": 8.8}, "r²SCAN against HSE06": {"on_each_member's_sign": {"agree": 2, "disagree": 0}, "on_each_pair's_order": {"agree": 1, "disagree": 0}, "mean_difference": -4.1, "mean_absolute_difference_as_percent_of_the_mean_size": 18.1, "mean_absolute_difference_in_changes_between_members_as_percent_of_their_mean_size": 18.1}, "PBEsol against HSE06": {"on_each_member's_sign": {"agree": 2, "disagree": 0}, "on_each_pair's_order": {"agree": 1, "disagree": 0}, "mean_difference": -3.47, "mean_absolute_difference_as_percent_of_the_mean_size": 13.3, "mean_absolute_difference_in_changes_between_members_as_percent_of_their_mean_size": 10.1}}}]}